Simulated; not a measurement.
{"series": "Local modes of N_O–Ta_Hf in Hf₀.₅Zr₀.₅O₂ in hafnia's polar orthorhombic form, with Hf and Zr in alternate (001) planes, by charge", "what_changes": "the charge", "about": "These values are gathered from the members' own records, and the series may have further members that aren't given here. A pair of members is compared in the methods that have both. The methods disagree on it if two put it in opposite orders, each by more than any stated margin, and it's otherwise too close to tell if one is within that margin. Signs are counted likewise. A percentage is null where the mean size is within the margin. Agreement between methods doesn't show that they're right.", "quantities": [{"quantity": "the harmonic wavenumber of the highest local vibrational mode of the defect's light atoms and their neighbours, in cm⁻¹", "methods_and_checks": ["Plane-wave PAW DFT in VASP, by finite displacements, in cells of 64 to 224 sites. Each method relaxes the defect itself, on one fixed lattice. A mode counts as local only outside the host's phonon bands, so a defect with none may still vibrate faster than one whose mode lies in a gap between them. Another method's value is for the mode that is highest in r²SCAN, though it may not be that method's own highest. It's r²SCAN's value times their ratio, which may be from a smaller cell or fewer k-points. A small v is a vacancy. For modes of heavier atoms, r²SCAN passed a check against 45 measured lines in semiconductors, with none in an oxide. It found no mode for one. Its harmonic values of the rest were 2.0% off on average and 9% at worst, and its changes between defects in one host were 8% off, with the right sign in 269 of the 270 that were over 3%. HSE06 was about 2% off, and PBEsol and RPBE 3 to 4% too low."], "members": [{"member": "-2", "note": "In r²SCAN no such mode was found."}, {"member": "0", "note": "In r²SCAN it lies 2% above the host's phonon bands, but so near them that the longest longitudinal optical waves, which the cell lacks, may reach it. The light atom with the largest share is N (50%), which is nearest to Ta at 1.98 Å and Zr at 2.12 Å.", "r²SCAN": 798.0, "HSE06": 806.0, "PBEsol": 774.0, "RPBE": 783.0}, {"member": "+2", "note": "In r²SCAN it lies 4% above the host's phonon bands, but so near them that the longest longitudinal optical waves, which the cell lacks, may reach it. The light atom with the largest share is N (44%), which is nearest to O at 1.54 Å and Ta at 2.12 Å.", "r²SCAN": 814.0, "HSE06": 869.0, "PBEsol": 819.0, "RPBE": 795.0}], "agreement": {"margin": 10.0, "all methods": {"on_each_member's_sign": {"agree": 2, "disagree": 0}, "on_each_pair's_order": {"agree": 1, "disagree": 0}}, "HSE06 against r²SCAN": {"on_each_member's_sign": {"agree": 2, "disagree": 0}, "on_each_pair's_order": {"agree": 1, "disagree": 0}, "mean_difference": 31.5, "mean_absolute_difference_as_percent_of_the_mean_size": 3.9, "mean_absolute_difference_in_changes_between_members_as_percent_of_their_mean_size": 293.8}, "PBEsol against r²SCAN": {"on_each_member's_sign": {"agree": 2, "disagree": 0}, "on_each_pair's_order": {"agree": 1, "disagree": 0}, "mean_difference": -9.5, "mean_absolute_difference_as_percent_of_the_mean_size": 1.8, "mean_absolute_difference_in_changes_between_members_as_percent_of_their_mean_size": 181.2}, "RPBE against r²SCAN": {"on_each_member's_sign": {"agree": 2, "disagree": 0}, "on_each_pair's_order": {"agree": 1, "disagree": 0}, "mean_difference": -17.0, "mean_absolute_difference_as_percent_of_the_mean_size": 2.1, "mean_absolute_difference_in_changes_between_members_as_percent_of_their_mean_size": 25.0}}}]}